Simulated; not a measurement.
{"material": "I4₁/amd TaBO₄(100) on Pm-3m PbTiO₃(110)", "family": "junctions of semiconductors and insulators", "design": {"substrate": "PbTiO3 Pm-3m", "film": "TaBO4", "fit": 1}, "method": "One abrupt interface between two stoichiometric slabs in vacuum, at 0 K, with the film strained to the substrate. Indices are on the axes of each space group's standard setting. Each crystal was relaxed beforehand in r²SCAN+rVV10 in VASP. The learned potential PET-MAD ranked its faces and endings, and with D3 chose the arrangement, and but for magnetic metals and some other magnets set the film's thinning and inner displacements and each slab's far face, which DFT holds as they are. r²SCAN+rVV10 in our DFT code (PAW, 480 eV, dipole correction) relaxed up to 6 Å on each side of the interface, and the same atoms of each slab alone, for up to three pairs of endings. The values are those of the pair with the highest work of separation less the cost of its two cuts, which is the potential's less what the bare slabs gain in DFT. Band edges are those of the unstrained bulk crystals in HSE06, plus any spin–orbit shift from r²SCAN in VASP, lined up by the atoms' potentials in each slab's middle, and followed to the interface along any field there.", "check_against_measurements": {"summary": "The valence offsets were compared with published measurements on 103 pairs, whatever face was measured, and the conduction offsets on 40, many of them derived from measured gaps. They were 0.91 and 0.93 eV off (root mean square). Half of the valence offsets were within 0.38 eV, but 19 missed by over 1 eV, and the worst by 3.9 eV. Sorted afterwards, those with a face that is said to be made neutral by a partly filled plane, or with a warning of a field, did no better than predicting no change, and those with a gap of over 6 eV were about 1.2 eV off. The work and the dipole are unchecked. About a fifth of the library was added after this comparison: most of its magnets, ordered alloys and semimetals, every crystal of over 24 atoms, and those with Pr, Nd or a noble gas.", "properties": {"valence offset": {"bar": "missed, with a mean error in a change of 0.92 eV, against a bar of 0.35 and 1.76 for predicting no change", "least_change_taken_as_resolved": "0.95 eV"}, "conduction offset": {"bar": "missed, with a mean error in a change of 0.70 eV, against a bar of 0.35 and 1.42 for predicting no change", "least_change_taken_as_resolved": "0.95 eV"}}}, "warnings": ["Nothing tests how far the two crystals would react in time, or whether this interface could be grown. Other faces, endings or oxygen contents can give very different values."], "caution": "Some of these results are doubtful; see the notes after them.", "substrate": {"formula": "PbTiO3", "space_group": "Pm-3m", "lattice_lengths_A": [3.93, 3.93, 3.93], "face": "(110)", "cells_in_the_ending": 1, "outer_planes_before_relaxing": "O, PbTiO at 1.4 Å, O₂ at 2.8 Å (the cut goes through a plane of O₂, and leaves it partly filled, with O)", "on_the_relaxed_bare_face": "each element's outermost atom lies at a depth of 0.0 Å for O, 0.5 Å for Pb and 1.5 Å for Ti", "hse06_gap_eV": 2.71, "r2scan_rvv10_gap_without_spin_orbit_coupling_eV": 1.91, "spin_orbit_coupling_included": true, "bare_ionisation_energy_eV": 6.8, "bare_electron_affinity_eV": 4.1}, "film": {"formula": "TaBO4", "space_group": "I4_1/amd", "lattice_lengths_A": [6.203, 6.203, 5.486], "face": "(100)", "cells_in_the_ending": 1, "outer_planes_before_relaxing": "O₂, Ta₂B₂O₄ at 1.1 Å, O₂ at 2.2 Å", "on_the_relaxed_bare_face": "each element's outermost atom lies at a depth of 0.0 Å for O, 0.9 Å for B and 1.1 Å for Ta", "note": "The lattice lengths are the unstrained crystal's, and the bare levels the strained film's.", "hse06_gap_eV": 5.29, "r2scan_rvv10_gap_without_spin_orbit_coupling_eV": 4.11, "spin_orbit_coupling_included": true, "bare_ionisation_energy_eV": 9.12, "bare_electron_affinity_eV": 3.83}, "fit": "2 cells of TaBO₄(100) on 3 of PbTiO₃(110), with [001] along [1-10], in 65.5 Å² and 249 atoms; the film is strained by +1.3% and −5.0% in the plane and +0.1% along its normal", "values": {"valence_offset_eV": -0.85, "conduction_offset_eV": 1.73, "work_of_separation_J_per_m2": 2.15, "shortest_distance_across_A": 2.02, "interface_dipole_eV": 1.46, "alignment": "straddling (type I), with the lower conduction edge in PbTiO₃ and the higher valence edge in PbTiO₃"}, "standard_errors": {}, "definitions": {"valence_offset_eV": "The film's valence edge less the substrate's.", "conduction_offset_eV": "The film's conduction edge less the substrate's.", "work_of_separation_J_per_m2": "The energy to part the interface into two relaxed slabs, with the film still strained.", "shortest_distance_across_A": "The shortest distance between an atom of the substrate and one of the film.", "interface_dipole_eV": "How far joining raises the film's levels against the substrate's, from where a common vacuum level puts them."}, "search": ["the learned potential PET-MAD, with D3's dispersion, relaxed 32 placings, and has a work of separation of 2.15 J/m² for this one", "PbTiO₃ ends, before relaxing and in one cell of its face, in O, PbTiO at 1.4 Å, O₂ at 2.8 Å (the cut goes through a plane of O₂, and leaves it partly filled, with O)", "TaBO₄ ends, before relaxing and in one cell of its face, in O₂, Ta₂B₂O₄ at 1.1 Å, O₂ at 2.2 Å"], "other_endings": [], "bonding": "shortest distance across 2.02 Å (Ta–O, the film's atom first); contacts within 1.17 times their covalent radii and 0.7 Å of both atoms' shortest: Ta–O 4.6 per nm² at 2.02–2.03 Å, O–Pb 4.6 per nm² at 2.36–2.40 Å", "structure": {"cell_A": [[0.0, 5.557, 0.0], [-11.789, 0.0, 0.0], [0.0, 0.0, 51.2]], "symbols": "O Pb Ti O O O Pb Ti O O O Pb Ti O O O Pb Ti O O O Pb Ti O O O Pb Ti O O O Pb Ti O O O Pb Ti O O O Pb Ti O O O Pb Ti O O O Pb Ti O O O Pb Ti O O O Pb Ti O O O Pb Ti O O O Pb Ti O O O Pb Ti O O O Pb Ti O O O Pb Ti O O O Pb Ti O O O Pb Ti O O O Pb Ti O O O O Ta Ta B B O O O O O O O O Ta Ta B B O O O O O O O O Ta Ta B B O O O O O O O O Ta Ta B B O O O O O O O O Ta Ta B B O O O O O O O O Ta Ta B B O O O O O O O O Ta Ta B B O O O O O O O O Ta Ta B B O O O O O O O O Ta Ta B B O O O O O O O O Ta Ta B B O O O O O O O O Ta Ta B B O O O O O O O O Ta Ta B B O O O O O O", "substrate_atoms": 105, "positions_from_the_learned_potential_A": [[-5.88, 3.83, 6.62], [-7.84, 4.95, 7.08], [-5.88, 2.84, 8.25], [-7.85, 2.86, 8.07], [-5.89, 1.23, 9.23], [-5.9, 4.08, 9.52], [-7.81, 3.03, 10.94], [-5.81, 0.15, 10.73], [-7.87, 5.51, 10.87], [-5.89, 4.17, 12.19], [-5.89, 1.39, 12.19], [-7.86, 0.0, 13.58], [-5.89, 2.78, 13.58], [-7.86, 2.78, 13.58], [-5.89, 1.39, 14.97], [-5.89, 4.17, 14.97], [-7.86, 2.78, 16.35], [-5.89, 0.0, 16.35], [-7.86, 0.0, 16.35], [-5.89, 4.17, 17.74], [-5.89, 1.39, 17.74], [-7.86, 0.0, 19.13], [-5.89, 2.78, 19.13], [-7.86, 2.78, 19.13], [-5.88, 1.36, 20.56], [-5.87, 4.13, 20.51], [-7.85, 2.95, 21.89], [-5.89, 0.08, 21.92], [-7.85, 5.45, 21.86], [-5.9, 4.0, 23.24], [-5.88, 1.15, 23.5], [-7.89, 0.17, 25.08], [-5.88, 2.83, 24.58], [-7.95, 2.54, 24.49], [-6.34, 3.83, 26.04], [-1.95, 3.83, 6.62], [-3.91, 4.95, 7.08], [-1.95, 2.84, 8.25], [-3.92, 2.86, 8.07], [-1.96, 1.23, 9.23], [-1.97, 4.08, 9.52], [-3.88, 3.03, 10.94], [-1.88, 0.15, 10.73], [-3.94, 5.51, 10.87], [-1.96, 4.17, 12.19], [-1.96, 1.39, 12.19], [-3.93, 0.0, 13.58], [-1.96, 2.78, 13.58], [-3.93, 2.78, 13.58], [-1.96, 1.39, 14.97], [-1.96, 4.17, 14.97], [-3.93, 2.78, 16.35], [-1.96, 0.0, 16.35], [-3.93, 0.0, 16.35], [-1.96, 4.17, 17.74], [-1.96, 1.39, 17.74], [-3.93, 0.0, 19.13], [-1.96, 2.78, 19.13], [-3.93, 2.78, 19.13], [-1.99, 1.37, 20.56], [-2.02, 4.14, 20.52], [-3.9, 2.99, 21.81], [-1.9, 0.08, 21.92], [-3.95, 5.44, 21.91], [-1.98, 4.01, 23.24], [-2.02, 1.15, 23.5], [-3.92, 0.2, 24.67], [-1.87, 2.84, 24.57], [-3.95, 2.61, 24.78], [-1.56, 3.84, 26.05], [-9.81, 3.83, 6.62], [-11.77, 4.95, 7.08], [-9.81, 2.84, 8.25], [-11.78, 2.86, 8.07], [-9.82, 1.23, 9.23], [-9.83, 4.08, 9.52], [-11.74, 3.03, 10.94], [-9.74, 0.15, 10.73], [-0.01, 5.51, 10.87], [-9.82, 4.17, 12.19], [-9.82, 1.39, 12.19], [0.0, 0.0, 13.58], [-9.82, 2.78, 13.58], [0.0, 2.78, 13.58], [-9.82, 1.39, 14.97], [-9.82, 4.17, 14.97], [0.0, 2.78, 16.35], [-9.82, 0.0, 16.35], [0.0, 0.0, 16.35], [-9.82, 4.17, 17.74], [-9.82, 1.39, 17.74], [0.0, 0.0, 19.13], [-9.82, 2.78, 19.13], [0.0, 2.78, 19.13], [-9.83, 1.36, 20.54], [-9.84, 4.14, 20.48], [-11.72, 2.94, 21.87], [-9.78, 0.09, 21.94], [-0.04, 5.46, 21.86], [-9.83, 3.99, 23.13], [-9.84, 1.16, 23.39], [-11.72, 0.17, 25.09], [-9.79, 2.88, 24.54], [-11.74, 2.55, 24.47], [-9.83, 4.1, 25.93], [-0.98, 3.54, 44.58], [-3.92, 4.32, 44.58], [-9.82, 0.37, 43.43], [-0.98, 1.93, 43.43], [-0.98, 4.57, 43.64], [-3.92, 3.29, 43.64], [-2.02, 0.06, 43.64], [-2.88, 2.23, 43.64], [-11.72, 0.06, 43.65], [-10.86, 2.23, 43.65], [-3.93, 4.15, 42.34], [-0.97, 3.7, 42.34], [-9.82, 0.86, 41.49], [-0.97, 1.44, 41.49], [-0.98, 3.25, 40.38], [-3.92, 4.6, 40.37], [-3.93, 1.8, 40.36], [-0.97, 0.49, 40.36], [-10.89, 2.79, 40.36], [-11.7, 5.07, 40.36], [-2.86, 2.78, 40.36], [-2.05, 5.07, 40.37], [-0.97, 1.42, 39.25], [-3.93, 0.88, 39.25], [-0.99, 3.66, 38.38], [-3.91, 4.2, 38.38], [-3.92, 0.46, 37.27], [-0.98, 1.84, 37.27], [-0.98, 4.59, 37.27], [-3.92, 3.27, 37.27], [-2.04, 0.02, 37.26], [-2.86, 2.28, 37.26], [-11.69, 0.01, 37.27], [-10.89, 2.28, 37.27], [-3.92, 4.2, 36.15], [-0.99, 3.65, 36.15], [-3.94, 0.88, 35.28], [-0.96, 1.42, 35.28], [-0.98, 3.24, 34.16], [-3.93, 4.62, 34.16], [-3.93, 1.81, 34.16], [-0.98, 0.49, 34.16], [-10.88, 2.8, 34.16], [-11.71, 5.06, 34.16], [-2.85, 2.79, 34.16], [-2.05, 5.06, 34.17], [-0.97, 1.42, 33.04], [-3.93, 0.88, 33.04], [-0.99, 3.66, 32.17], [-3.91, 4.2, 32.17], [-3.93, 0.47, 31.1], [-0.97, 1.84, 31.04], [-0.98, 4.57, 31.04], [-3.92, 3.24, 31.12], [-2.04, 0.01, 31.04], [-2.86, 2.28, 31.09], [-11.7, 0.01, 31.04], [-10.88, 2.28, 31.04], [-3.93, 4.19, 30.01], [-0.96, 3.63, 29.93], [-3.94, 0.89, 29.17], [-0.94, 1.42, 29.05], [-1.01, 3.21, 27.89], [-3.92, 4.6, 28.15], [-3.92, 1.74, 27.98], [-1.03, 0.5, 27.95], [-10.9, 2.8, 27.89], [-11.72, 5.05, 27.79], [-2.88, 2.76, 28.01], [-2.05, 5.04, 28.16], [-1.11, 1.37, 26.8], [-3.92, 0.72, 26.96], [-6.88, 3.54, 44.58], [-9.82, 4.32, 44.58], [-3.93, 0.37, 43.43], [-6.87, 1.93, 43.43], [-6.87, 4.57, 43.64], [-9.82, 3.29, 43.64], [-7.91, 0.06, 43.64], [-8.78, 2.23, 43.64], [-5.83, 0.06, 43.65], [-4.97, 2.23, 43.65], [-9.82, 4.15, 42.34], [-6.87, 3.7, 42.34], [-3.93, 0.86, 41.49], [-6.87, 1.44, 41.49], [-6.87, 3.25, 40.38], [-9.82, 4.6, 40.37], [-9.82, 1.8, 40.36], [-6.87, 0.49, 40.36], [-4.99, 2.79, 40.36], [-5.8, 5.07, 40.36], [-8.75, 2.78, 40.36], [-7.94, 5.07, 40.37], [-6.86, 1.42, 39.25], [-9.83, 0.88, 39.25], [-6.89, 3.66, 38.38], [-9.8, 4.2, 38.38], [-9.82, 0.46, 37.27], [-6.87, 1.84, 37.27], [-6.87, 4.59, 37.27], [-9.82, 3.27, 37.27], [-7.93, 0.02, 37.26], [-8.76, 2.28, 37.26], [-5.8, 0.01, 37.27], [-5.0, 2.28, 37.27], [-9.81, 4.2, 36.15], [-6.88, 3.65, 36.15], [-9.84, 0.88, 35.28], [-6.86, 1.42, 35.28], [-6.87, 3.24, 34.16], [-9.82, 4.62, 34.16], [-9.82, 1.81, 34.16], [-6.87, 0.49, 34.16], [-4.98, 2.8, 34.16], [-5.81, 5.06, 34.16], [-8.75, 2.79, 34.16], [-7.94, 5.06, 34.17], [-6.86, 1.42, 33.04], [-9.83, 0.88, 33.04], [-6.89, 3.66, 32.17], [-9.8, 4.2, 32.17], [-9.82, 0.46, 31.03], [-6.88, 1.84, 31.04], [-6.88, 4.57, 31.04], [-9.82, 3.28, 31.04], [-7.94, 0.01, 31.03], [-8.76, 2.28, 31.03], [-5.81, 0.01, 31.05], [-5.0, 2.28, 31.1], [-9.82, 4.2, 29.91], [-6.89, 3.63, 29.93], [-9.82, 0.86, 28.97], [-6.9, 1.42, 29.05], [-6.84, 3.21, 27.88], [-9.82, 4.62, 27.88], [-9.82, 1.8, 27.84], [-6.82, 0.49, 27.94], [-4.96, 2.77, 27.97], [-5.8, 5.04, 28.14], [-8.74, 2.79, 27.88], [-7.92, 5.05, 27.79], [-6.74, 1.36, 26.79], [-9.82, 0.96, 26.67]], "relaxed_positions_A": [[-5.88, 3.83, 6.62], [-7.84, 4.95, 7.08], [-5.88, 2.84, 8.25], [-7.85, 2.86, 8.07], [-5.89, 1.23, 9.23], [-5.9, 4.08, 9.52], [-7.81, 3.03, 10.94], [-5.81, 0.15, 10.73], [-7.87, 5.51, 10.87], [-5.89, 4.17, 12.19], [-5.89, 1.39, 12.19], [-7.86, 0.0, 13.58], [-5.89, 2.78, 13.58], [-7.86, 2.78, 13.58], [-5.89, 1.39, 14.97], [-5.89, 4.17, 14.97], [-7.86, 2.78, 16.35], [-5.89, 0.0, 16.35], [-7.86, 0.0, 16.35], [-5.89, 4.17, 17.74], [-5.89, 1.39, 17.74], [-7.86, 0.0, 19.13], [-5.89, 2.78, 19.13], [-7.86, 2.78, 19.13], [-5.88, 1.37, 20.57], [-5.87, 4.14, 20.51], [-7.87, 2.93, 21.89], [-5.9, 0.07, 21.92], [-7.84, 5.46, 21.86], [-5.89, 3.99, 23.23], [-5.87, 1.14, 23.51], [-7.9, 0.17, 25.07], [-5.9, 2.83, 24.58], [-7.94, 2.54, 24.47], [-6.34, 3.83, 26.03], [-1.95, 3.83, 6.62], [-3.91, 4.95, 7.08], [-1.95, 2.84, 8.25], [-3.92, 2.86, 8.07], [-1.96, 1.23, 9.23], [-1.97, 4.08, 9.52], [-3.88, 3.03, 10.94], [-1.88, 0.15, 10.73], [-3.94, 5.51, 10.87], [-1.96, 4.17, 12.19], [-1.96, 1.39, 12.19], [-3.93, 0.0, 13.58], [-1.96, 2.78, 13.58], [-3.93, 2.78, 13.58], [-1.96, 1.39, 14.97], [-1.96, 4.17, 14.97], [-3.93, 2.78, 16.35], [-1.96, 0.0, 16.35], [-3.93, 0.0, 16.35], [-1.96, 4.17, 17.74], [-1.96, 1.39, 17.74], [-3.93, 0.0, 19.13], [-1.96, 2.78, 19.13], [-3.93, 2.78, 19.13], [-1.99, 1.37, 20.57], [-2.01, 4.14, 20.51], [-3.91, 2.97, 21.83], [-1.92, 0.07, 21.92], [-3.94, 5.44, 21.92], [-1.98, 3.99, 23.23], [-2.01, 1.14, 23.51], [-3.92, 0.2, 24.66], [-1.89, 2.83, 24.58], [-3.95, 2.6, 24.78], [-1.54, 3.84, 26.04], [-9.81, 3.83, 6.62], [-11.77, 4.95, 7.08], [-9.81, 2.84, 8.25], [-11.78, 2.86, 8.07], [-9.82, 1.23, 9.23], [-9.83, 4.08, 9.52], [-11.74, 3.03, 10.94], [-9.74, 0.15, 10.73], [-0.01, 5.51, 10.87], [-9.82, 4.17, 12.19], [-9.82, 1.39, 12.19], [0.0, 0.0, 13.58], [-9.82, 2.78, 13.58], [0.0, 2.78, 13.58], [-9.82, 1.39, 14.97], [-9.82, 4.17, 14.97], [0.0, 2.78, 16.35], [-9.82, 0.0, 16.35], [0.0, 0.0, 16.35], [-9.82, 4.17, 17.74], [-9.82, 1.39, 17.74], [0.0, 0.0, 19.13], [-9.82, 2.78, 19.13], [0.0, 2.78, 19.13], [-9.83, 1.37, 20.55], [-9.83, 4.14, 20.47], [-11.74, 2.92, 21.88], [-9.8, 0.08, 21.94], [-0.03, 5.46, 21.86], [-9.83, 3.98, 23.12], [-9.83, 1.15, 23.4], [-11.72, 0.17, 25.08], [-9.8, 2.87, 24.54], [-11.73, 2.55, 24.46], [-9.83, 4.1, 25.93], [-0.98, 3.53, 44.58], [-3.92, 4.32, 44.58], [-9.82, 0.37, 43.43], [-0.98, 1.93, 43.43], [-0.98, 4.56, 43.64], [-3.92, 3.29, 43.64], [-2.02, 0.06, 43.64], [-2.88, 2.23, 43.64], [-11.72, 0.06, 43.65], [-10.86, 2.23, 43.65], [-3.93, 4.15, 42.34], [-0.97, 3.7, 42.34], [-9.82, 0.86, 41.49], [-0.97, 1.43, 41.49], [-0.98, 3.25, 40.38], [-3.92, 4.6, 40.37], [-3.93, 1.8, 40.36], [-0.97, 0.49, 40.36], [-10.89, 2.79, 40.36], [-11.7, 5.07, 40.36], [-2.86, 2.78, 40.36], [-2.05, 5.07, 40.36], [-0.97, 1.42, 39.25], [-3.93, 0.87, 39.25], [-0.99, 3.65, 38.38], [-3.91, 4.2, 38.38], [-3.92, 0.46, 37.27], [-0.98, 1.84, 37.27], [-0.98, 4.58, 37.26], [-3.92, 3.27, 37.26], [-2.04, 0.02, 37.26], [-2.86, 2.28, 37.26], [-11.69, 0.01, 37.27], [-10.89, 2.28, 37.27], [-3.92, 4.2, 36.15], [-0.98, 3.65, 36.15], [-3.94, 0.88, 35.28], [-0.96, 1.42, 35.28], [-0.98, 3.24, 34.16], [-3.93, 4.61, 34.16], [-3.92, 1.81, 34.16], [-0.98, 0.49, 34.16], [-10.88, 2.79, 34.15], [-11.71, 5.06, 34.16], [-2.85, 2.79, 34.16], [-2.05, 5.06, 34.17], [-0.97, 1.42, 33.04], [-3.93, 0.87, 33.04], [-0.99, 3.65, 32.17], [-3.91, 4.2, 32.17], [-3.93, 0.46, 31.1], [-0.97, 1.83, 31.04], [-0.98, 4.57, 31.04], [-3.92, 3.24, 31.11], [-2.04, 0.01, 31.04], [-2.85, 2.28, 31.09], [-11.69, 0.0, 31.04], [-10.88, 2.28, 31.04], [-3.93, 4.19, 30.0], [-0.96, 3.63, 29.93], [-3.93, 0.89, 29.17], [-0.94, 1.42, 29.05], [-1.0, 3.21, 27.9], [-3.92, 4.59, 28.14], [-3.92, 1.74, 27.99], [-1.03, 0.5, 27.94], [-10.9, 2.79, 27.88], [-11.72, 5.05, 27.78], [-2.88, 2.77, 28.0], [-2.05, 5.04, 28.15], [-1.11, 1.37, 26.79], [-3.92, 0.72, 26.96], [-6.88, 3.53, 44.58], [-9.82, 4.32, 44.58], [-3.92, 0.37, 43.43], [-6.87, 1.93, 43.43], [-6.87, 4.56, 43.64], [-9.82, 3.29, 43.64], [-7.91, 0.06, 43.64], [-8.78, 2.23, 43.64], [-5.83, 0.06, 43.65], [-4.97, 2.23, 43.65], [-9.82, 4.15, 42.34], [-6.87, 3.7, 42.34], [-3.93, 0.86, 41.49], [-6.87, 1.43, 41.49], [-6.87, 3.25, 40.38], [-9.82, 4.6, 40.37], [-9.82, 1.8, 40.36], [-6.87, 0.49, 40.36], [-4.99, 2.79, 40.36], [-5.8, 5.07, 40.36], [-8.75, 2.78, 40.36], [-7.94, 5.07, 40.36], [-6.86, 1.42, 39.25], [-9.83, 0.87, 39.25], [-6.89, 3.65, 38.38], [-9.8, 4.2, 38.38], [-9.82, 0.46, 37.27], [-6.87, 1.84, 37.27], [-6.87, 4.58, 37.26], [-9.82, 3.27, 37.26], [-7.93, 0.02, 37.26], [-8.76, 2.28, 37.26], [-5.8, 0.01, 37.27], [-5.0, 2.28, 37.27], [-9.81, 4.2, 36.15], [-6.88, 3.65, 36.15], [-9.83, 0.88, 35.28], [-6.86, 1.42, 35.28], [-6.87, 3.24, 34.16], [-9.82, 4.61, 34.16], [-9.82, 1.81, 34.16], [-6.87, 0.49, 34.16], [-4.98, 2.79, 34.15], [-5.81, 5.06, 34.16], [-8.75, 2.79, 34.16], [-7.94, 5.06, 34.17], [-6.86, 1.42, 33.04], [-9.83, 0.87, 33.04], [-6.89, 3.65, 32.17], [-9.8, 4.2, 32.17], [-9.82, 0.46, 31.03], [-6.88, 1.83, 31.04], [-6.88, 4.57, 31.04], [-9.82, 3.28, 31.04], [-7.94, 0.01, 31.03], [-8.76, 2.27, 31.03], [-5.81, 0.01, 31.05], [-5.0, 2.28, 31.1], [-9.82, 4.2, 29.9], [-6.89, 3.63, 29.93], [-9.82, 0.86, 28.97], [-6.9, 1.42, 29.05], [-6.85, 3.21, 27.89], [-9.82, 4.62, 27.88], [-9.82, 1.8, 27.84], [-6.82, 0.49, 27.94], [-4.96, 2.77, 27.97], [-5.8, 5.03, 28.13], [-8.74, 2.79, 27.88], [-7.92, 5.05, 27.79], [-6.74, 1.37, 26.79], [-9.82, 0.96, 26.66]], "largest_force_eV_per_A": 0.076}, "notes_on_the_results": {"warnings": ["PbTiO₃'s bare levels, and so the dipole, are those of its partly filled plane, and may be far from a real surface's. So may the line-up, where the crystals hardly bond.", "In the slab of TaBO₄, the elements' potentials have shifted from the bulk's by amounts that differ by 0.31 eV, and their mean places its edges."]}, "run_times": ["structure search with the learned potential PET-MAD and D3 (249 atoms): 794 s on 16 vCPUs (AMD EPYC).", "r²SCAN+rVV10 potentials and edges of a bulk crystal in our DFT code, 2 runs (5 to 12 atoms): 7 s each on 16 vCPUs (AMD EPYC).", "HSE06 band edges of a bulk crystal in our DFT code, 2 runs (5 to 12 atoms): 5 to 8 s each on 16 vCPUs (AMD EPYC).", "r²SCAN+rVV10 relaxation of a slab in our DFT code, 3 runs (105 to 249 atoms): 115 to 1,536 s each on 16 vCPUs (Intel Xeon).", "r²SCAN+rVV10 single point of a slab in our DFT code, 3 runs (105 to 249 atoms): 118 to 376 s each on 16 vCPUs (Intel Xeon)."]}